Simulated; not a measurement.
{"subject": "Diffusion of Mg in place of Si, with one Si vacancy, along the (011) twin boundary of NiSi (MnP type)", "series": ["Vacancies, alone or with a guest, diffusing along the (011) twin boundary of NiSi (MnP type), in which the moving element changes", "Diffusion of Mg in place of Si, with one Si vacancy, along grain boundaries of NiSi (MnP type), in which the boundary changes"], "method": "Plane-wave PAW r²SCAN, at a cutoff of 480 eV, with no spin–orbit coupling, zero-point energy, tunnelling or entropy. The periodic cell has 160 sites and one defect, 8.3 Å from its images. Its size is fixed, as are the atoms at its second boundary, 14.4 Å away. The perfect crystal's cell has 96 sites, and meshes that are about as dense. A learned potential proposed the defect's forms and the hops between them, some of several atoms at once, within about 4.5 Å of the boundary. An optimiser of ours then relaxed on r²SCAN's forces the forms that might be lowest, and the forms and saddles of the lowest routes, aiming at 0.03 eV/Å, on 6 k-points and with a Gaussian smearing of 0.25 eV. Those runs had no spin. It passed by those of the host's hops that the potential, corrected by the case's DFT results, put about 0.3 eV or more under their route's top. Hops in which atoms pass from site to site in a ring round the cell, or that take an antisite about half its width from the rest of the defect, were left out. Each relaxed hop was traced from end to end, in steps that move no atom by more than about 1 Å, so a short one may have no points but its ends and its top. No frequencies were calculated. Each energy is a single point on 31 k-points, with a search for lower electronic states, extrapolated from a smearing of 0.15 eV. There the program solves a few k-points and interpolates to the rest, and the search's trials take a coarser mesh. The other methods are such single points on r²SCAN's deciding structures, on 31 k-points, scaled to their own volume of NiSi: PBEsol (360 eV, lengths × 0.9978) and RPBE (360 eV, lengths × 1.0162). Lengths, charges and moments are r²SCAN's. A route is a chain of hops that carries Mg on without end, at least partly along the named direction, and its migration barrier is its highest point over that defect's lowest form. A guest and its vacancy or extra atom travel together, within about half the cell's width, so routes on which they part are left out. Of the host's atoms only Si was sent from site to site, so forms and routes with antisites weren't sought, though any that turned up count. They could raise or lower the barrier. Each migration barrier counts from the lowest state in its own cell, so where the boundary binds the mover it can have a higher one than the crystal and still carry more.", "known_errors": "In random cases without a gap, a second search, twice as hard and on another potential, changed the easiest direction's value by 0.03 eV on average (2% of the mean value), and by over 0.1 eV in 4 of 32, and the other direction's by 0.02 eV on average (1% of the mean value), and by over 0.1 eV in 3 of 32. In tests, mostly of metals' grain boundaries, a new search in a cell of about twice the area changed the easiest direction's value by 0.15 eV on average (8% of the mean value), and by over 0.1 eV in 7 of 12, and the other direction's by 0.13 eV on average (6% of the mean value), and by over 0.1 eV in 3 of 11. One ordered boundary or interface at 0 K isn't a real one, which is more disordered and has many routes. ", "lab_check": "Too few measurements could be compared to pass or fail our migration barriers in conducting compounds. The mean error of r²SCAN was 1.56 eV for 3 loosely measured activation energies of guests in films of TiN (205% of their size, with all of ours too high). Such measurements disagree widely, and a film may have open gaps between its grains.", "clean_boundary": {"method": "r²SCAN", "crystal": "MnP type", "disorientation_deg": 62.13, "energy_J_m2": 0.279, "excess_volume_A": 0.04, "work_of_separation_J_m2": 3.16, "roomiest_hole_radius_A": 1.95, "roomiest_hole_radius_in_the_bulk_A": 1.93, "repeat_in_coincidence_cells": 1, "found_by": "A search of 854 trials on interatomic potentials, ranked by the learned PET-MAD, varied the grains' slide, the boundary's number of atoms and its repeat, at the crystal's composition. r²SCAN relaxed the lowest candidates, and this is the lowest of those that ended soundly, or the simplest that ties with it."}, "in_the_perfect_crystal": [{"defect": "Mg in place of Si, with one Si vacancy", "searched": {"PET-MAD": {"starts": 53, "forms": 28, "paths": 196}, "r²SCAN": {"forms": 19, "paths": 5, "further_tops_looked_at": 7}}, "forms": [{"form": "A", "Mg": {"neighbours_A": {"Ni": [2.45, 2.47, 2.48, 2.53, 2.54, 2.63], "Si": [2.72, 2.77, 2.95, 2.95, 3.01]}, "next_atom_beyond_those_A": 3.13, "Voronoi_volume_A3": 13.9, "from_the_nearest_Si_site_A": 0.29, "Bader_charge_e": 1.59}, "emptiest_Si_site_before_it_was_emptied": {"neighbours_A": {"Ni": [2.26, 2.31, 2.31, 2.36, 2.39, 2.39], "Si": [2.65, 2.65]}, "next_atom_beyond_those_A": 3.16, "Voronoi_volume_A3": 12.3}, "nearest_atom_to_that_site_now_A": 2.0, "Mg_to_that_A": 4.42, "over_the_lowest_form_eV": {"r²SCAN": 0.0}}, {"form": "B", "Mg": {"neighbours_A": {"Ni": [2.42, 2.43, 2.49, 2.49, 2.5, 2.59], "Si": [2.73, 2.73, 2.97, 3.0]}, "next_atom_beyond_those_A": 3.11, "Voronoi_volume_A3": 13.8, "from_the_nearest_Si_site_A": 0.22, "Bader_charge_e": 1.59}, "emptiest_Si_site_before_it_was_emptied": {"neighbours_A": {"Ni": [2.26, 2.31, 2.31, 2.36, 2.39, 2.39], "Si": [2.65, 2.65]}, "next_atom_beyond_those_A": 3.16, "Voronoi_volume_A3": 12.3}, "nearest_atom_to_that_site_now_A": 2.25, "Mg_to_that_A": 5.07, "over_the_lowest_form_eV": {"r²SCAN": 0.05}}, {"form": "C", "Mg": {"neighbours_A": {"Ni": [2.41, 2.46, 2.47, 2.48, 2.52, 2.61], "Si": [2.74, 2.78, 2.91, 3.04]}, "next_atom_beyond_those_A": 3.14, "Voronoi_volume_A3": 13.9, "from_the_nearest_Si_site_A": 0.22, "Bader_charge_e": 1.59}, "emptiest_Si_site_before_it_was_emptied": {"neighbours_A": {"Ni": [2.26, 2.31, 2.31, 2.36, 2.39, 2.39], "Si": [2.65, 2.65]}, "next_atom_beyond_those_A": 3.16, "Voronoi_volume_A3": 12.3}, "nearest_atom_to_that_site_now_A": 2.06, "Mg_to_that_A": 4.46, "over_the_lowest_form_eV": {"r²SCAN": 0.08}}, {"form": "D", "Mg": {"neighbours_A": {"Ni": [2.38, 2.48, 2.51, 2.51, 2.52, 2.73], "Si": [2.65, 2.88, 3.03]}, "next_atom_beyond_those_A": 3.22, "Voronoi_volume_A3": 15.2, "from_the_nearest_Si_site_A": 0.31, "Bader_charge_e": 1.58}, "emptiest_Si_site_before_it_was_emptied": {"neighbours_A": {"Ni": [2.26, 2.31, 2.31, 2.36, 2.39, 2.39], "Si": [2.65, 2.65]}, "next_atom_beyond_those_A": 3.16, "Voronoi_volume_A3": 12.3}, "nearest_atom_to_that_site_now_A": 2.27, "Mg_to_that_A": 2.36, "over_the_lowest_form_eV": {"r²SCAN": 0.13}}, {"form": "E", "Mg": {"neighbours_A": {"Ni": [2.57, 2.58, 2.78, 2.93, 2.97, 3.0], "Si": [2.76, 2.76, 2.78, 2.94, 3.06]}, "next_atom_beyond_those_A": 3.32, "Voronoi_volume_A3": 17.1, "from_the_nearest_Si_site_A": 0.98, "Bader_charge_e": 1.62}, "emptiest_Si_site_before_it_was_emptied": {"neighbours_A": {"Ni": [2.26, 2.31, 2.31, 2.36, 2.39, 2.39], "Si": [2.65, 2.65]}, "next_atom_beyond_those_A": 3.16, "Voronoi_volume_A3": 12.3}, "nearest_atom_to_that_site_now_A": 1.85, "Mg_to_that_A": 1.85, "host_atoms_well_off_their_sites": 2, "over_the_lowest_form_eV": {"r²SCAN": 0.86}}], "main_hops": [{"hop": 1, "between_forms": ["D", "D"], "atoms_that_move_A": [["Mg", 2.09]], "Mg_at_the_top": {"neighbours_A": {"Ni": [2.3, 2.3]}, "next_atom_beyond_those_A": 2.68, "Voronoi_volume_A3": 15.8, "Bader_charge_e": 1.59}, "top_over_its_two_ends_eV": {"r²SCAN": [0.22, 0.22]}, "top_over_the_lowest_form_eV": {"r²SCAN": 0.35}}, {"hop": 2, "between_forms": ["A", "E"], "atoms_that_move_A": [["Si", 2.37], ["Ni", 1.45], ["Mg", 0.91]], "Mg_at_the_top": {"neighbours_A": {"Ni": [2.49, 2.53, 2.58, 2.59, 2.61, 2.77], "Si": [2.71, 2.88, 2.95, 2.99, 3.01]}, "next_atom_beyond_those_A": 3.2, "Voronoi_volume_A3": 15.3, "Bader_charge_e": 1.6}, "top_over_its_two_ends_eV": {"r²SCAN": [1.34, 0.48]}, "top_over_the_lowest_form_eV": {"r²SCAN": 1.34}}], "lowest_route_in_any_direction": {"hops_in_a_repeat": 18, "repeat_A": 3.35, "highest_hop": 2, "migration_barrier_eV": {"r²SCAN": 1.34, "PBEsol": 1.4, "RPBE": 1.23}}}], "at_the_boundary": [{"defect": "Mg in place of Si, with one Si vacancy", "searched": {"PET-MAD": {"starts": 89, "forms": 134, "paths": 1031}, "r²SCAN": {"forms": 27, "paths": 23, "further_tops_looked_at": 34}}, "forms": [{"form": "A", "Mg": {"height_A": 1.6, "neighbours_A": {"Ni": [2.47, 2.48, 2.51, 2.52, 2.56, 2.66], "Si": [2.67, 2.88, 2.91, 3.0, 3.02, 3.09]}, "next_atom_beyond_those_A": 3.14, "Voronoi_volume_A3": 14.2, "from_the_nearest_Si_site_A": 0.44, "Bader_charge_e": 1.59}, "emptiest_Si_site_before_it_was_emptied": {"height_A": 1.96, "neighbours_A": {"Ni": [2.22, 2.24, 2.3, 2.34, 2.38, 2.52], "Si": [2.61, 2.69]}, "next_atom_beyond_those_A": 3.15, "Voronoi_volume_A3": 12.2}, "nearest_atom_to_that_site_now_A": 1.62, "Mg_to_that_A": 4.04, "over_the_lowest_form_eV": {"r²SCAN": 0.0}}, {"form": "B", "Mg": {"height_A": 1.13, "neighbours_A": {"Ni": [2.43, 2.43, 2.49, 2.51, 2.64, 2.68], "Si": [2.67, 2.71]}, "next_atom_beyond_those_A": 3.03, "Voronoi_volume_A3": 14.7, "from_the_nearest_Si_site_A": 0.29, "Bader_charge_e": 1.58}, "emptiest_Si_site_before_it_was_emptied": {"height_A": 1.96, "neighbours_A": {"Ni": [2.22, 2.24, 2.3, 2.34, 2.38, 2.52], "Si": [2.61, 2.69]}, "next_atom_beyond_those_A": 3.15, "Voronoi_volume_A3": 12.2}, "nearest_atom_to_that_site_now_A": 2.11, "Mg_to_that_A": 2.93, "over_the_lowest_form_eV": {"r²SCAN": 0.39}}, {"form": "C", "Mg": {"height_A": 1.82, "neighbours_A": {"Ni": [2.36, 2.4, 2.43, 2.49, 2.57, 2.62], "Si": [2.7, 2.84, 2.94]}, "next_atom_beyond_those_A": 3.15, "Voronoi_volume_A3": 13.9, "from_the_nearest_Si_site_A": 0.25, "Bader_charge_e": 1.58}, "emptiest_Si_site_before_it_was_emptied": {"height_A": 0.95, "neighbours_A": {"Ni": [2.31, 2.32, 2.33, 2.34, 2.36, 2.38], "Si": [2.59, 2.61]}, "next_atom_beyond_those_A": 3.15, "Voronoi_volume_A3": 12.4}, "nearest_atom_to_that_site_now_A": 2.27, "Mg_to_that_A": 5.53, "over_the_lowest_form_eV": {"r²SCAN": 0.71}}, {"form": "D", "Mg": {"height_A": 1.77, "neighbours_A": {"Ni": [2.37, 2.38, 2.45, 2.53, 2.59, 2.59], "Si": [2.7, 2.88, 2.9]}, "next_atom_beyond_those_A": 3.12, "Voronoi_volume_A3": 13.9, "from_the_nearest_Si_site_A": 0.28, "Bader_charge_e": 1.58}, "emptiest_Si_site_before_it_was_emptied": {"height_A": 0.95, "neighbours_A": {"Ni": [2.31, 2.32, 2.33, 2.34, 2.36, 2.38], "Si": [2.59, 2.61]}, "next_atom_beyond_those_A": 3.15, "Voronoi_volume_A3": 12.4}, "nearest_atom_to_that_site_now_A": 2.2, "Mg_to_that_A": 3.62, "over_the_lowest_form_eV": {"r²SCAN": 0.82}}, {"form": "E", "Mg": {"height_A": 1.72, "neighbours_A": {"Ni": [2.37, 2.38, 2.43, 2.55, 2.57, 2.75], "Si": [2.82]}, "next_atom_beyond_those_A": 3.0, "Voronoi_volume_A3": 15.1, "from_the_nearest_Si_site_A": 0.5, "Bader_charge_e": 1.57}, "emptiest_Si_site_before_it_was_emptied": {"height_A": 0.95, "neighbours_A": {"Ni": [2.31, 2.32, 2.33, 2.34, 2.36, 2.38], "Si": [2.59, 2.61]}, "next_atom_beyond_those_A": 3.15, "Voronoi_volume_A3": 12.4}, "nearest_atom_to_that_site_now_A": 2.27, "Mg_to_that_A": 2.66, "over_the_lowest_form_eV": {"r²SCAN": 0.85}}], "main_hops": [{"hop": 1, "between_forms": ["E", "B"], "atoms_that_move_A": [["Mg", 2.44]], "Mg_at_the_top": {"height_A": 1.46, "neighbours_A": {"Ni": [2.29, 2.33, 2.54, 2.64], "Si": [2.66, 2.7]}, "next_atom_beyond_those_A": 2.89, "Voronoi_volume_A3": 16.1, "Bader_charge_e": 1.57}, "top_over_its_two_ends_eV": {"r²SCAN": [0.29, 0.74]}, "top_over_the_lowest_form_eV": {"r²SCAN": 1.13}}, {"hop": 2, "between_forms": ["one that isn't listed", "one that isn't listed"], "atoms_that_move_A": [["Si", 0.71]], "Si_at_the_top": {"height_A": 1.68, "neighbours_A": {"Ni": [2.24, 2.26, 2.29, 2.36, 2.38, 2.42], "Si": [2.66]}, "next_atom_beyond_those_A": 2.89, "Voronoi_volume_A3": 12.3, "Bader_charge_e": 0.57}, "top_over_the_lowest_form_eV": {"r²SCAN": 1.45}}, {"hop": 3, "between_forms": ["C", "one that isn't listed"], "atoms_that_move_A": [["Si", 2.36]], "Si_at_the_top": {"height_A": 1.26, "neighbours_A": {"Ni": [2.17, 2.2, 2.45, 2.51, 2.64], "Si": [2.42, 2.65]}, "next_atom_beyond_those_A": 2.94, "Voronoi_volume_A3": 13.9, "Bader_charge_e": 0.58}, "top_over_the_lowest_form_eV": {"r²SCAN": 1.48}}, {"hop": 4, "between_forms": ["C", "D"], "atoms_that_move_A": [["Si", 2.2]], "Si_at_the_top": {"height_A": 0.25, "neighbours_A": {"Ni": [2.14, 2.17]}, "next_atom_beyond_those_A": 2.46, "Voronoi_volume_A3": 14.4, "Bader_charge_e": 0.56}, "top_over_its_two_ends_eV": {"r²SCAN": [0.78, 0.68]}, "top_over_the_lowest_form_eV": {"r²SCAN": 1.49}}, {"hop": 5, "between_forms": ["one that isn't listed", "one that isn't listed"], "atoms_that_move_A": [["Si", 3.17]], "Si_at_the_top": {"height_A": 1.41, "neighbours_A": {"Ni": [2.17, 2.19, 2.19, 2.36, 2.57], "Si": [2.3], "Mg": [2.6]}, "next_atom_beyond_those_A": 2.96, "Voronoi_volume_A3": 12.4, "Bader_charge_e": 0.38}, "top_over_the_lowest_form_eV": {"r²SCAN": 1.51}}], "lowest_route_along_[100]": {"highest_hop": 5, "migration_barrier_eV": {"r²SCAN": 1.51, "PBEsol": 1.67, "RPBE": 1.42}}, "lowest_route_along_[01-1]": {"highest_hop": 5, "migration_barrier_eV": {"r²SCAN": 1.51, "PBEsol": 1.67, "RPBE": 1.42}}}], "result": {"in the perfect crystal": {"migration_barrier_eV": {"r²SCAN": 1.34, "PBEsol": 1.4, "RPBE": 1.23}}, "along [100]": {"migration_barrier_eV": {"r²SCAN": 1.51, "PBEsol": 1.67, "RPBE": 1.42}}, "along [01-1]": {"migration_barrier_eV": {"r²SCAN": 1.51, "PBEsol": 1.67, "RPBE": 1.42}}, "segregation_energy_eV_negative_if_bound": {"r²SCAN": -0.36, "PBEsol": -0.42, "RPBE": -0.35}, "easiest_top_over_the_lowest_state_in_the_perfect_crystal_eV": {"r²SCAN": 1.15, "PBEsol": 1.24, "RPBE": 1.08}, "easiest_direction_less_the_perfect_crystal_eV": {"r²SCAN": 0.17, "PBEsol": 0.26, "RPBE": 0.19}, "agreement": "The methods agree on the sign. In r²SCAN, PBEsol and RPBE the migration barrier is higher along the boundary. They span 0.09 eV, or 35% of the largest.", "with_the_segregation_energy_counted": {"about": "That difference plus the segregation energy is the change in the activation energy of the flux that this defect carries, while it's dilute and in equilibrium with the perfect crystal. A strongly bound one soon fills its sites, and then gains less. Another defect may carry more.", "easiest_direction_less_the_perfect_crystal_eV": {"r²SCAN": -0.19, "PBEsol": -0.16, "RPBE": -0.16}, "agreement": "The methods agree on the sign. In r²SCAN, PBEsol and RPBE that flux has a lower activation energy along the boundary. They span 0.03 eV, or 16% of the largest."}, "log10_rates": {"about": "The common logarithm of (kT/h) exp(−E/kT), per second, with that migration barrier as E. The prefactor is assumed, and entropies and correlation are left out, so it may be off by a few powers of ten. It's for a defect that is already there.", "at_100_C": {"easiest direction": {"r²SCAN": -7.5, "PBEsol": -9.7, "RPBE": -6.3, "spread": 3.4}, "perfect crystal": {"r²SCAN": -5.2, "PBEsol": -6.0, "RPBE": -3.7, "spread": 2.3}}, "at_400_C": {"easiest direction": {"r²SCAN": 1.8, "PBEsol": 0.6, "RPBE": 2.5, "spread": 1.9}, "perfect crystal": {"r²SCAN": 3.1, "PBEsol": 2.7, "RPBE": 3.9, "spread": 1.2}}}}, "structures": {"of": "Mg in place of Si, with one Si vacancy, at the boundary, relaxed in r²SCAN", "cell_A": [[5.111, 6.4961, 0.0], [-5.111, 6.4961, 0.0], [0.0, 0.0, 28.746]], "boundary_at_z_A": 14.37, "symbols": "Ni Ni Ni Ni Ni Ni Ni Ni Si Si Si Si Si Si Si Si Si Si Si Si Si Si Si Si Ni Ni Ni Ni Ni Ni Ni Ni Ni Ni Ni Ni Ni Ni Ni Ni Ni Ni Ni Ni Ni Ni Ni Ni Ni Ni Ni Ni Ni Ni Ni Ni Ni Ni Ni Ni Ni Ni Ni Ni Ni Ni Ni Ni Ni Ni Ni Ni Ni Ni Ni Ni Ni Ni Ni Ni Ni Ni Ni Ni Ni Ni Ni Ni Ni Ni Ni Ni Ni Ni Ni Ni Si Si Si Si Si Si Si Si Si Si Si Si Si Si Si Si Si Si Si Si Si Si Si Si Si Si Si Si Si Si Si Si Si Si Si Si Si Si Si Si Si Si Si Si Si Si Si Si Si Si Si Si Si Si Si Si Si Si Si Si Si Si Mg", "lowest_form_A": [[1.28, 5.98, 0.0], [3.83, 2.73, 0.0], [3.83, 5.33, 0.0], [1.28, 2.09, 0.0], [1.28, 12.48, 0.0], [3.83, 9.23, 0.0], [3.83, 11.83, 0.0], [1.28, 8.58, 0.0], [4.71, 0.76, 0.95], [0.4, 4.01, 0.95], [2.26, 5.54, 1.96], [2.85, 2.29, 1.96], [4.82, 2.29, 26.79], [0.29, 5.54, 26.79], [2.96, 0.76, 27.8], [2.15, 4.01, 27.8], [4.71, 7.26, 0.95], [0.4, 10.51, 0.95], [2.26, 12.04, 1.96], [2.85, 8.79, 1.96], [4.82, 8.79, 26.79], [0.29, 12.04, 26.79], [2.96, 7.26, 27.8], [2.15, 10.51, 27.8], [1.22, 0.96, 2.7], [3.9, 4.21, 2.7], [3.8, 0.41, 3.08], [1.32, 3.66, 3.08], [3.89, 5.92, 5.61], [1.26, 2.68, 5.61], [3.82, 2.09, 5.94], [1.34, 5.34, 5.94], [1.27, 4.36, 8.46], [3.91, 1.09, 8.46], [1.34, 0.53, 8.82], [3.82, 3.77, 8.81], [1.3, 6.03, 11.38], [3.91, 2.78, 11.33], [3.79, 5.51, 11.74], [1.45, 2.1, 11.56], [3.84, 0.51, 14.41], [1.59, 3.81, 14.92], [1.3, 1.2, 14.39], [3.95, 4.43, 14.24], [3.82, 5.58, 16.97], [1.14, 2.27, 17.09], [1.24, 6.15, 17.46], [3.73, 2.85, 17.44], [1.21, 0.59, 19.94], [3.83, 3.84, 19.93], [1.29, 4.43, 20.27], [3.77, 1.19, 20.28], [3.86, 2.14, 22.8], [1.22, 5.39, 22.8], [3.78, 5.97, 23.14], [1.3, 2.72, 23.13], [3.86, 0.42, 25.67], [1.23, 3.67, 25.67], [1.33, 0.97, 26.05], [3.77, 4.22, 26.05], [1.22, 7.46, 2.7], [3.9, 10.7, 2.7], [3.8, 6.91, 3.08], [1.32, 10.16, 3.08], [3.88, 12.42, 5.61], [1.25, 9.17, 5.6], [3.81, 8.59, 5.95], [1.33, 11.84, 5.95], [1.26, 10.86, 8.49], [3.89, 7.61, 8.48], [1.34, 7.0, 8.8], [3.82, 10.26, 8.8], [1.26, 12.51, 11.3], [3.87, 9.24, 11.27], [3.79, 12.02, 11.73], [1.36, 8.74, 11.73], [3.87, 7.04, 14.4], [1.28, 10.28, 14.41], [1.28, 7.73, 14.39], [3.74, 10.96, 14.6], [3.87, 12.1, 17.04], [1.18, 8.83, 17.02], [1.31, 12.6, 17.46], [3.78, 9.35, 17.44], [1.22, 7.09, 19.96], [3.85, 10.34, 19.92], [1.28, 10.93, 20.25], [3.76, 7.66, 20.24], [3.86, 8.64, 22.79], [1.22, 11.89, 22.79], [3.78, 12.46, 23.14], [1.3, 9.22, 23.14], [3.87, 6.92, 25.67], [1.23, 10.17, 25.67], [1.33, 7.46, 26.05], [3.77, 10.71, 26.05], [0.35, 5.59, 3.86], [4.77, 2.34, 3.85], [2.94, 3.98, 4.8], [2.2, 0.73, 4.81], [4.77, 4.04, 6.74], [0.38, 0.79, 6.74], [2.94, 5.66, 7.7], [2.23, 2.4, 7.69], [4.75, 5.72, 9.62], [0.39, 2.49, 9.6], [2.22, 4.09, 10.58], [2.99, 0.81, 10.53], [4.87, 0.89, 12.47], [2.2, 5.73, 13.57], [2.9, 2.52, 13.43], [0.44, 5.75, 15.36], [4.64, 2.56, 15.33], [2.8, 1.04, 16.33], [4.74, 0.98, 18.21], [0.38, 4.18, 18.12], [2.15, 2.55, 19.12], [2.87, 5.76, 19.07], [0.34, 2.48, 21.04], [4.7, 5.72, 21.04], [2.17, 0.84, 22.02], [2.89, 4.08, 22.02], [0.35, 0.77, 23.94], [4.73, 4.02, 23.94], [2.89, 2.35, 24.88], [2.2, 5.6, 24.89], [0.35, 12.08, 3.86], [4.77, 8.84, 3.86], [2.93, 10.48, 4.81], [2.2, 7.23, 4.8], [4.77, 10.54, 6.72], [0.38, 7.28, 6.72], [2.94, 12.15, 7.7], [2.2, 8.91, 7.7], [4.81, 12.17, 9.67], [0.4, 8.96, 9.62], [2.26, 10.6, 10.57], [2.9, 7.34, 10.56], [0.33, 10.67, 12.42], [4.87, 7.45, 12.42], [2.18, 12.24, 13.45], [3.01, 9.06, 13.45], [0.4, 12.25, 15.34], [4.77, 9.04, 15.35], [2.78, 7.47, 16.31], [2.23, 10.75, 16.39], [4.72, 7.39, 18.16], [0.26, 10.69, 18.16], [2.15, 9.04, 19.12], [2.91, 12.29, 19.15], [0.35, 8.98, 21.06], [4.72, 12.22, 21.05], [2.18, 7.34, 22.02], [2.89, 10.58, 22.0], [0.35, 7.27, 23.94], [4.73, 10.52, 23.94], [2.9, 8.85, 24.89], [2.2, 12.1, 24.88], [0.36, 3.96, 12.78]], "top_of_the_easiest_route_A": [[1.28, 5.98, 0.0], [3.83, 2.73, 0.0], [3.83, 5.33, 0.0], [1.28, 2.09, 0.0], [1.28, 12.48, 0.0], [3.83, 9.23, 0.0], [3.83, 11.83, 0.0], [1.28, 8.58, 0.0], [4.71, 0.76, 0.95], [0.4, 4.01, 0.95], [2.26, 5.54, 1.96], [2.85, 2.29, 1.96], [4.82, 2.29, 26.79], [0.29, 5.54, 26.79], [2.96, 0.76, 27.8], [2.15, 4.01, 27.8], [4.71, 7.26, 0.95], [0.4, 10.51, 0.95], [2.26, 12.04, 1.96], [2.85, 8.79, 1.96], [4.82, 8.79, 26.79], [0.29, 12.04, 26.79], [2.96, 7.26, 27.8], [2.15, 10.51, 27.8], [1.22, 0.96, 2.69], [3.89, 4.21, 2.69], [3.79, 0.41, 3.07], [1.32, 3.66, 3.07], [3.86, 5.94, 5.6], [1.24, 2.7, 5.59], [3.78, 2.12, 5.93], [1.31, 5.36, 5.94], [1.23, 4.39, 8.52], [3.86, 1.14, 8.46], [1.34, 0.56, 8.76], [3.8, 3.79, 8.82], [1.14, 6.0, 11.1], [3.88, 2.78, 11.35], [3.85, 5.42, 11.44], [1.31, 2.2, 11.72], [3.8, 0.55, 14.39], [1.25, 3.79, 14.54], [1.32, 1.19, 14.45], [3.88, 4.47, 14.6], [3.97, 5.43, 17.14], [1.15, 2.23, 17.09], [1.25, 6.01, 17.6], [3.76, 2.77, 17.49], [1.25, 0.52, 19.98], [3.87, 3.78, 19.95], [1.32, 4.38, 20.3], [3.8, 1.13, 20.31], [3.88, 2.11, 22.82], [1.25, 5.36, 22.82], [3.81, 5.94, 23.15], [1.32, 2.7, 23.15], [3.87, 0.42, 25.68], [1.24, 3.66, 25.68], [1.34, 0.96, 26.06], [3.78, 4.21, 26.06], [1.22, 7.46, 2.69], [3.89, 10.71, 2.69], [3.79, 6.91, 3.07], [1.31, 10.16, 3.07], [3.86, 12.43, 5.59], [1.23, 9.2, 5.58], [3.79, 8.61, 5.93], [1.31, 11.85, 5.93], [1.25, 10.86, 8.46], [3.87, 7.64, 8.43], [1.29, 7.04, 8.74], [3.78, 10.26, 8.78], [1.25, 12.52, 11.29], [3.86, 9.26, 11.36], [3.77, 11.98, 11.71], [1.35, 8.74, 11.76], [3.98, 7.09, 14.49], [1.3, 10.28, 14.4], [1.19, 7.75, 14.47], [3.82, 10.91, 14.33], [3.86, 12.02, 17.12], [1.29, 8.66, 17.04], [1.37, 12.46, 17.52], [3.84, 9.29, 17.54], [1.25, 7.02, 20.0], [3.88, 10.26, 20.01], [1.32, 10.84, 20.27], [3.81, 7.61, 20.3], [3.88, 8.61, 22.82], [1.24, 11.86, 22.81], [3.8, 12.44, 23.17], [1.32, 9.19, 23.16], [3.87, 6.91, 25.67], [1.24, 10.16, 25.68], [1.34, 7.46, 26.06], [3.78, 10.71, 26.06], [0.35, 5.59, 3.85], [4.76, 2.35, 3.85], [2.92, 4.0, 4.8], [2.18, 0.75, 4.79], [4.74, 4.05, 6.73], [0.36, 0.82, 6.7], [2.91, 5.68, 7.68], [2.18, 2.46, 7.68], [4.79, 5.76, 9.48], [0.35, 2.47, 9.62], [2.18, 4.06, 10.6], [2.9, 0.87, 10.56], [0.28, 4.12, 12.5], [4.84, 0.9, 12.45], [2.93, 2.61, 13.52], [0.25, 5.73, 15.38], [4.69, 2.54, 15.43], [2.81, 0.96, 16.38], [2.45, 6.25, 15.78], [4.78, 0.91, 18.23], [0.36, 4.08, 18.22], [2.17, 2.48, 19.14], [2.94, 5.73, 19.14], [0.39, 2.42, 21.06], [4.75, 5.65, 21.05], [2.2, 0.81, 22.05], [2.92, 4.05, 22.03], [0.37, 0.75, 23.95], [4.74, 4.0, 23.95], [2.9, 2.34, 24.9], [2.21, 5.59, 24.9], [0.34, 12.09, 3.84], [4.76, 8.84, 3.85], [2.92, 10.49, 4.79], [2.19, 7.24, 4.8], [4.76, 10.54, 6.72], [0.34, 7.31, 6.69], [2.91, 12.17, 7.66], [2.17, 8.91, 7.66], [4.66, 12.23, 9.54], [0.37, 8.97, 9.62], [2.22, 10.59, 10.56], [2.86, 7.34, 10.53], [0.23, 10.68, 12.5], [4.78, 7.31, 12.43], [2.13, 12.26, 13.43], [2.95, 8.92, 13.52], [0.49, 12.23, 15.41], [4.69, 9.02, 15.42], [2.34, 10.57, 16.37], [4.77, 7.31, 18.19], [0.38, 10.5, 18.19], [2.22, 8.92, 19.13], [2.95, 12.22, 19.21], [0.38, 8.92, 21.07], [4.74, 12.16, 21.09], [2.21, 7.31, 22.05], [2.91, 10.55, 22.05], [0.37, 7.24, 23.96], [4.75, 10.49, 23.96], [2.91, 8.84, 24.9], [2.21, 12.09, 24.9], [2.21, 5.83, 13.23]]}, "run_times": ["search for forms and paths on the learned potential PET-MAD (159 atoms): 7,174 s on 16 vCPUs (AMD EPYC).", "r²SCAN relaxations of forms, paths and saddles in the DFT code, 28 runs (159 atoms): 10 to 173 s each on one H100.", "force constants on the learned potential PET-MAD, from which DFT's optimiser starts, 19 runs (159 atoms): 46 to 177 s each on 8 vCPUs (AMD EPYC, Intel Xeon).", "search for forms and paths on the learned potential PET-MAD, 18 runs (95 to 159 atoms): 2 to 942 s each on 8 vCPUs (AMD EPYC, Intel Xeon).", "r²SCAN single point, with a search for lower electronic states, in the DFT code, 10 runs (159 atoms): 46 to 53 s each on one H100.", "PBEsol stresses of the perfect crystal, for its lattice, in the DFT code (8 atoms): 54 s on 16 vCPUs (AMD EPYC).", "PBEsol single point, with a search for lower electronic states, in the DFT code, 3 runs (159 atoms): 21 to 32 s each on one H100.", "RPBE stresses of the perfect crystal, for its lattice, in the DFT code (8 atoms): 49 s on 16 vCPUs (AMD EPYC).", "RPBE single point, with a search for lower electronic states, in the DFT code, 4 runs (159 to 160 atoms): 20 to 25 s each on one H100.", "r²SCAN single point, with a search for lower electronic states, in the DFT code (160 atoms): 42 s on one H200.", "PBEsol single point, with a search for lower electronic states, in the DFT code (160 atoms): 29 s on one H200.", "r²SCAN relaxations of forms, paths and saddles in the DFT code, 25 runs (95 atoms): 157 to 728 s each on 8 vCPUs (AMD EPYC 9755).", "r²SCAN single point, with a search for lower electronic states, in the DFT code, 8 runs (95 to 96 atoms): 413 to 752 s each on 8 vCPUs (AMD EPYC, AMD EPYC 9755).", "PBEsol single point, with a search for lower electronic states, in the DFT code, 4 runs (95 to 96 atoms): 172 to 295 s each on 8 vCPUs (AMD EPYC, AMD EPYC 9755).", "RPBE single point, with a search for lower electronic states, in the DFT code, 4 runs (95 to 96 atoms): 156 to 307 s each on 8 vCPUs (AMD EPYC, AMD EPYC 9755)."]}